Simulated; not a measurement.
{"reaction": "Mo(cyclo[CH2CHCHCHCHCHCH])(CO)2 + SiF(OH)(OSiH3)2 → MoH(cyclo[CH2CHCHCHCHCHCH])(OSiF(OSiH3)2)(CO)2", "site": "SiF(OH)(OSiH3)2 stands for a silanol beside a fluoride. The surface is silica.", "fragment": "Mo(cyclo[CH2CHCHCHCHCHCH])(CO)2 is a fragment of the precursor Mo(cyclo[CH2CHCHCHCHCHCH])(CO)3, and the cost of making it is left out.", "what": "Oxidative addition. It breaks H–O, and makes Mo–H and Mo–O.", "about": "In area-selective deposition, unwanted growth often starts at a few sites or flaws of the surface that should stay bare. This is one first reaction at such a site, of a precursor, a fragment of one, an inhibitor, a co-reactant or a by-product. The second reactant is a small molecule that stands for one site of a surface, and its other groups only cap the bonds that would go on into the solid. It's free in the gas, so it lacks the solid's stiffness, crowding and neighbouring sites, and a cap that bends round and binds can set a value or a trend. Each molecule is taken as a monomer, though some dimerise, as many of Al's do. The entropies and rates are those of two free molecules, so they don't give a chance of sticking to a surface. The reaction was listed by rule, so the same pair may react faster in another way, and its molecules may never have been made. A complex may be held by a cap, and needn't be the lowest. Formulas show which atoms were joined at the start, and no multiple bonds.", "method": {"program": "PySCF 2.15.1, in Gaussian basis sets with density fitting. Elements beyond Kr have scalar-relativistic core potentials, and lighter ones no relativity.", "search": "The learned potential OrbMol-v2 searched each molecule's shapes, conformers and spins. It sought the path from random guesses with the bonds half made, and by drawing the free molecules together, and followed each saddle down on both sides. Isomers of one complex are taken to interconvert freely.", "structures": "The lowest few forms of each molecule and the lowest path's saddles were relaxed in ωB97X-D3(BJ), in def2-TZVP with def2-SVP on C and H. So were that path's intermediates, and the reactants' complex and the deepest one where the potential binds them by over 34 kJ/mol, in one whole spin. That functional also gave the harmonic vibrations (by finite differences), the dipoles, the Mayer bond orders and the Hirshfeld charges, whose free atoms are spherical, spin-restricted Hartree–Fock ones.", "energies": "Single points on those structures in def2-TZVPD, with no counterpoise correction. ωB97M-V is the main method, and each molecule has the spin that is lowest in it. Open shells are unrestricted, and so is a singlet saddle, pair's complex or molecule with a partly filled d shell, where ωB97X-D3(BJ) finds that lower. Those states were tested for stability only in that functional, from which the others start. The d⁰ molecules of Cr, Ru and Os were tested too, unless a doubt says otherwise, but are taken as open shells only where all four functionals prefer that by 8 kJ/mol or more, since exact exchange favours it. Other singlet molecules are restricted and untested. r²SCAN has no exact exchange, and usually puts barriers too low. Spin–orbit coupling is left out, but for the levels of free O, OH and halogen atoms, which are from separate first-order PBE0 runs in our DFT code.", "thermal_terms": "Ideal gases at 1 bar, of rigid rotors with unscaled harmonic vibrations, each in one conformer. The entropy of modes under about 100 cm⁻¹ is damped by Grimme's formula. All the methods share these terms.", "rates": "Transition-state theory from the free reactants over each saddle, with Eckart's tunnelling. That is in series with their meeting, as hard spheres 5 Å across, and with the products' parting, by detailed balance with such a meeting (or for a single product, with its falling apart at kT/h). They're forward rates, in the limit of high pressure, with any complex in a steady state. An error of 10 kJ/mol changes one eightfold at 300 °C. The shared entropies' error can be tenfold too, and isn't in the spread."}, "known_errors": ["Against measurements on small molecules, ωB97M-V missed three of our five marks. Its reaction enthalpies are off by 7 kJ/mol on average (8%) in 27 cases with no transition metal, which passed, and by 20 (24%) in 14 with one, which missed. Its 16 rates of abstraction are off threefold on average, which passed. Its 12 other rates are off twentyfold, and their changes between like cases by 106%, which missed. The worst are its only two of transition metals: Ti(NMe2)4 with NH3 is ten million times too slow, for no known reason, and Fe(CO)4 with H2, which changes spin, 20,000 times too fast. Its 20 activation energies are off by 7 kJ/mol (42%), which missed. In that order CCSD(T), which lacks that Ti case, is off by 6%, 16%, elevenfold, eightfold and 21%. Four more cases have no calculated rate. Nearly all the rates are of silanes and germanes, and none is of Mo, W, Ru, Rh or Ir, nor of an exchange between centres, a silylation, an addition to an oxo or a transfer of O.", "In 47 random cases with a rate, most of them small, a separate search from other random starts gave one over ten times higher in 1 (2%), by 300,000 times, and over ten times lower in 2.", "DFT refines only the potential's lowest saddle for a stage, unless that fails. ", "No site's model was checked against a measurement on a surface. So a small difference between two sites may be chance."], "molecules": {"Mo(cyclo[CH2CHCHCHCHCHCH])(CO)2": {"spin": "singlet", "charges_e": ["Mo +0.37"], "dipole_D": 3.88, "symmetry_number": 1}, "SiF(OH)(OSiH3)2": {"spin": "singlet", "reacting_bonds": ["H–O 0.96 Å, order 0.93"], "dipole_D": 1.27, "symmetry_number": 1}, "MoH(cyclo[CH2CHCHCHCHCHCH])(OSiF(OSiH3)2)(CO)2": {"spin": "singlet", "reacting_bonds": ["Mo–H 1.70 Å, order 0.79", "Mo–O 2.09 Å, order 0.55"], "charges_e": ["Mo +0.43"], "dipole_D": 5.06, "symmetry_number": 1}}, "the_parted_bond_in_the_product": "H–O 3.53 Å, order 0.00", "reaction_enthalpy_at_298_K_kJ_mol": {"ωB97M-V": -98.7, "PW6B95-D3(BJ)": -83.8, "PBE0-D3(BJ)": -75.5, "r²SCAN-D4": -84.6, "range": "23.2 kJ/mol, 27% of their mean size", "signs": "agree"}, "of_which_zero_point_kJ_mol": 0.2, "reaction_entropy_at_298_K_J_mol_K": -217.9, "ωB97M-V_reaction_free_energy_at_1_bar_kJ_mol": {"100 °C": -16.8, "200 °C": 5.8, "300 °C": 28.3, "400 °C": 50.8}, "paths": [{"whole_spin": "singlet", "tries": 336, "path": "The lowest found. A lower one may exist.", "stages": [{"saddle_between": "the reactants' complex and the product, by descents on the potential, whose saddle is like this one", "imaginary_mode_cm-1": "1157i", "enthalpy_over_the_free_reactants_at_298_K_kJ_mol": {"ωB97M-V": -12.7, "PW6B95-D3(BJ)": -14.3, "PBE0-D3(BJ)": -20.4, "r²SCAN-D4": -33.5, "range": "20.8 kJ/mol, 103% of their mean size", "signs": "agree"}, "of_which_zero_point_kJ_mol": -5.5, "entropy_at_298_K_J_mol_K": -224.3, "parting": ["H–O 1.40 Å, order 0.23"], "forming": ["Mo–H 1.70 Å, order 0.54", "Mo–O 2.20 Å, order 0.37"], "other_bonds_between_the_two": ["C–H 1.78 Å, order 0.13"], "charge_on_the_first_reactants_atoms_e": 0.29, "structure_Å": "Mo 0.00 0.00 0.00; C -0.45 1.93 -1.22; H -0.64 2.01 -2.29; C -1.57 1.64 -0.41; H -2.52 1.53 -0.94; C -1.59 1.26 0.97; H -2.53 0.82 1.32; C -0.48 1.20 1.84; H -0.67 0.76 2.82; C 0.69 2.18 1.74; H 1.36 2.02 2.59; H 0.33 3.22 1.80; C 1.46 1.93 0.46; H 2.54 1.85 0.53; C 0.93 2.01 -0.81; H 1.64 1.93 -1.63; C 0.95 -1.01 1.43; O 1.46 -1.50 2.33; C -1.37 -1.40 -0.10; O -2.17 -2.22 -0.18; O 1.15 -0.84 -1.68; H 0.27 -1.48 -0.79; Si 2.69 -1.27 -1.62; F 3.15 -1.72 -3.08; O 2.96 -2.51 -0.60; Si 2.31 -3.96 -0.20; H 0.82 -3.84 -0.15; H 2.68 -4.99 -1.20; H 2.82 -4.35 1.13; O 3.67 -0.06 -1.15; Si 4.81 0.04 0.02; H 5.92 -0.92 -0.23; H 4.21 -0.24 1.36; H 5.34 1.42 0.01"}], "lowest_complexes_found": [{"what": "the reactants' complex", "enthalpy_over_the_free_reactants_at_298_K_kJ_mol": {"ωB97M-V": -92.3, "PW6B95-D3(BJ)": -94.7, "PBE0-D3(BJ)": -89.4, "r²SCAN-D4": -92.9, "range": "5.3 kJ/mol, 6% of their mean size", "signs": "agree"}, "entropy_at_298_K_J_mol_K": -223.2, "parting": ["H–O 0.96 Å, order 0.91"], "forming": ["Mo–H 2.84 Å, order 0.00", "Mo–O 2.29 Å, order 0.18"], "charge_on_the_first_reactants_atoms_e": -0.07}]}], "rates": {"°C": [100, 200, 300, 400], "log10_rate_constant_cm3_per_molecule_and_s": {"ωB97M-V": [-16.4, -16.7, -16.8, -16.9], "PW6B95-D3(BJ)": [-16.2, -16.5, -16.7, -16.7], "PBE0-D3(BJ)": [-15.3, -15.8, -16.1, -16.3], "r²SCAN-D4": [-13.5, -14.4, -14.9, -15.3], "range": [2.9, 2.3, 1.9, 1.6]}, "ωB97M-V_log10_chance_per_collision": [-6.8, -7.1, -7.2, -7.3], "ωB97M-V_limited_at_300_°C_by": "a saddle", "ωB97M-V_tunnelling_factor_at_the_highest_saddle": [1.0, 1.0, 1.0, 1.0]}, "doubts": ["Some of these results are doubtful; see the notes after them."], "notes_on_the_results": {"doubts": ["In ωB97X-D3(BJ) MoH(cyclo[CH2CHCHCHCHCHCH])(OSiF(OSiH3)2)(CO)2 has a singlet form at least 53 kJ/mol lower, in which a new C–H bond has formed and a ligand has left the Mo, so it may not last.", "Its highest saddle lies below the free reactants in electronic energy, where transition-state theory overstates the rate. No barrier was sought on the way into the complex before it.", "The product's values are for its lowest isomer, whose new ligands are 137° apart. The path may end in a higher isomer that has them side by side, and no way between the two was sought."]}, "run_times": ["search over shapes, conformers and spins, with the learned potential OrbMol-v2, 2 runs (14 to 20 atoms): 97 to 135 s each on 4 vCPUs (AMD EPYC, Intel Xeon).", "ωB97X-D3(BJ) relaxations and vibrations, and single points in four functionals, in PySCF, 2 runs (14 to 20 atoms): 922 to 4,567 s each on 8 vCPUs (AMD EPYC).", "search over shapes, conformers and spins, with the learned potential OrbMol-v2 (34 atoms): 233 s on 16 vCPUs (Intel Xeon).", "ωB97X-D3(BJ) relaxations and vibrations, and single points in four functionals, in PySCF, 2 runs (34 atoms): 18,299 to 28,207 s each on 32 vCPUs (AMD EPYC).", "search for a reaction's path, with the learned potential OrbMol-v2, 3 runs (34 atoms): 1,914 to 2,241 s each on 16 vCPUs (AMD EPYC).", "ωB97X-D3(BJ) saddle search and vibrations, and single points in four functionals, in PySCF (34 atoms): 12,275 s on 32 vCPUs (AMD EPYC).", "ωB97X-D3(BJ) relaxation of a complex, its vibrations, and single points in four functionals, in PySCF (34 atoms): 13,126 s on 32 vCPUs (AMD EPYC)."]}